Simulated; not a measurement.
{"material": "R-3m RbLaS₂(10-14) on Pmc2₁ ScAlN₂(100) [wurtzite (11-20)]", "family": "junctions of semiconductors and insulators", "design": {"substrate": "ScAlN2", "film": "RbLaS2", "fit": 1}, "method": "One abrupt interface between two stoichiometric slabs in vacuum, at 0 K, with the film strained to the substrate. Indices are on the axes of each space group's standard setting. Each crystal was relaxed beforehand in r²SCAN+rVV10 in VASP. The learned potential PET-MAD ranked its faces and endings, and with D3 chose the arrangement, and but for magnetic metals and some other magnets set the film's thinning and inner displacements and each slab's far face, which DFT holds as they are. r²SCAN+rVV10 in our DFT code (PAW, 480 eV, dipole correction) relaxed up to 6 Å on each side of the interface, and the same atoms of each slab alone, for up to three pairs of endings. The values are those of the pair with the highest work of separation less the cost of its two cuts, which is the potential's less what the bare slabs gain in DFT. Band edges are those of the unstrained bulk crystals in HSE06, plus any spin–orbit shift from r²SCAN in VASP, lined up by the atoms' potentials in each slab's middle, and followed to the interface along any field there.", "check_against_measurements": {"summary": "The valence offsets were compared with published measurements on 103 pairs, whatever face was measured, and the conduction offsets on 40, many of them derived from measured gaps. They were 0.91 and 0.93 eV off (root mean square). Half of the valence offsets were within 0.38 eV, but 19 missed by over 1 eV, and the worst by 3.9 eV. Sorted afterwards, those with a face that is said to be made neutral by a partly filled plane, or with a warning of a field, did no better than predicting no change, and those with a gap of over 6 eV were about 1.2 eV off. The work and the dipole are unchecked. About a fifth of the library was added after this comparison: most of its magnets, ordered alloys and semimetals, every crystal of over 24 atoms, and those with Pr, Nd or a noble gas.", "properties": {"valence offset": {"bar": "missed, with a mean error in a change of 0.92 eV, against a bar of 0.35 and 1.76 for predicting no change", "least_change_taken_as_resolved": "0.95 eV"}, "conduction offset": {"bar": "missed, with a mean error in a change of 0.70 eV, against a bar of 0.35 and 1.42 for predicting no change", "least_change_taken_as_resolved": "0.95 eV"}}}, "known_limit": "Our DFT code often warns that a k-mesh, which is shifted off Γ, lacks the crystal's symmetry. For 107 bulk crystals with that warning, the HSE06 gaps were within 0.1 eV of VASP's. Its effect on the slabs is untested.", "warnings": ["Under this face, ScAlN₂'s ordered cell has planes with unlike shares of Sc and Al, where a random alloy's are alike. So its bare levels and the values belong to this ordering and ending, and needn't be the alloy's.", "ScAlN₂ is a small ordered cell, which stands for a crystal whose mixed atoms are usually disordered. Its gap and band edges may differ from a random one's by a few tenths of an eV.", "Nothing tests how far the two crystals would react in time, or whether this interface could be grown. Other faces, endings or oxygen contents can give very different values."], "caution": "Some of these results are doubtful; see the notes after them.", "substrate": {"formula": "ScAlN2", "space_group": "Pmc2_1", "lattice_lengths_A": [3.322, 5.916, 4.934], "face": "(100)", "cells_in_the_ending": 1, "outer_planes_before_relaxing": "Sc₂N₂, Al₂N₂ at 1.7 Å", "on_the_relaxed_bare_face": "each element's outermost atom lies at a depth of 0.0 Å for Sc, 0.1 Å for N and 1.7 Å for Al", "hse06_gap_eV": 4.21, "r2scan_rvv10_gap_without_spin_orbit_coupling_eV": 3.37, "spin_orbit_coupling_included": false, "bare_ionisation_energy_eV": 3.93, "bare_electron_affinity_eV": -0.28}, "film": {"formula": "RbLaS2", "space_group": "R-3m", "lattice_lengths_A": [4.295, 4.295, 22.82], "face": "(10-14)", "cells_in_the_ending": 1, "outer_planes_before_relaxing": "RbLaS, S at 0.4 Å", "on_the_relaxed_bare_face": "each element's outermost atom lies at a depth of 0.0 Å for Rb, 0.0 Å for S and 0.3 Å for La", "note": "The lattice lengths are the unstrained crystal's, and the bare levels the strained film's.", "hse06_gap_eV": 3.43, "r2scan_rvv10_gap_without_spin_orbit_coupling_eV": 2.92, "spin_orbit_coupling_included": true, "bare_ionisation_energy_eV": 5.28, "bare_electron_affinity_eV": 1.85}, "fit": "3 cells of RbLaS₂(10-14) on 4 of ScAlN₂(100), with [12-3-1] along [001], in 116.7 Å² and 264 atoms; the film is strained by +2.6% and −2.7% in the plane and +0.3% along its normal", "values": {"valence_offset_eV": -0.83, "conduction_offset_eV": -1.61, "work_of_separation_J_per_m2": 0.86, "shortest_distance_across_A": 2.39, "interface_dipole_eV": 0.52, "alignment": "staggered (type II), with the lower conduction edge in RbLaS₂ and the higher valence edge in ScAlN₂"}, "standard_errors": {}, "definitions": {"valence_offset_eV": "The film's valence edge less the substrate's.", "conduction_offset_eV": "The film's conduction edge less the substrate's.", "work_of_separation_J_per_m2": "The energy to part the interface into two relaxed slabs, with the film still strained.", "shortest_distance_across_A": "The shortest distance between an atom of the substrate and one of the film.", "interface_dipole_eV": "How far joining raises the film's levels against the substrate's, from where a common vacuum level puts them."}, "search": ["the learned potential PET-MAD, with D3's dispersion, relaxed 32 placings of 2 pairs of endings, and has a work of separation of 0.90 J/m² for this one", "ScAlN₂ ends, before relaxing and in one cell of its face, in Sc₂N₂, Al₂N₂ at 1.7 Å", "RbLaS₂ ends, before relaxing and in one cell of its face, in RbLaS, S at 0.4 Å", "ScAlN₂'s indices are on its ordered cell's axes, and its (100) is the (11-20) face of its parent wurtzite"], "other_endings": ["in the same DFT with ScAlN₂ ending in Al₂N₂, Sc₂N₂ at 1.7 Å, which ranks 0.03 J/m² behind: valence offset +0.32 eV, conduction offset −0.46 eV, dipole −1.24 eV and work of separation 0.84 J/m², with a bare ionisation energy of 6.84 eV for ScAlN₂ and S–Al nearest across (its joined cell's furthest atom, of S, moved 0.83 Å)"], "bonding": "shortest distance across 2.39 Å (La–N, the film's atom first); contacts within 1.17 times their covalent radii and 0.7 Å of both atoms' shortest: La–N 2.6 per nm² at 2.39–2.45 Å, S–Sc 6.0 per nm² at 2.59–3.02 Å, Rb–Sc 2.6 per nm² at 3.11–3.37 Å, Rb–N 0.9 per nm² at 3.38 Å", "structure": {"cell_A": [[-9.868, 0.0, 0.0], [-4.934, -11.831, 0.0], [0.0, 0.0, 50.4]], "symbols": "Al Al N N Sc Sc N N Al Al N N Sc Sc N N Al Al N N Sc Sc N N Al Al N N Sc Sc N N Al Al N N Sc Sc N N Al Al N N Sc Sc N N Al Al N N Sc Sc N N Al Al N N Sc Sc N N Al Al N N Sc Sc N N Al Al N N Sc Sc N N Al Al N N Sc Sc N N Al Al N N Sc Sc N N Al Al N N Sc Sc N N Al Al N N Sc Sc N N Al Al N N Sc Sc N N Al Al N N Sc Sc N N Al Al N N Sc Sc N N Al Al N N Sc Sc N N Al Al N N Sc Sc N N Al Al N N Sc Sc N N Al Al N N Sc Sc N N Al Al N N Sc Sc N N Al Al N N Sc Sc N N Al Al N N Sc Sc N N S Rb La S S Rb La S S Rb La S S Rb La S S Rb La S S Rb La S S Rb La S S Rb La S S Rb La S S Rb La S S Rb La S S Rb La S S Rb La S S Rb La S S Rb La S S Rb La S S Rb La S S Rb La S", "substrate_atoms": 192, "positions_from_the_learned_potential_A": [[-7.23, -2.23, 7.23], [-9.7, -3.69, 7.23], [-5.48, -2.08, 6.92], [-7.95, -3.83, 6.92], [-4.95, -1.0, 8.54], [-7.41, -4.91, 8.54], [-7.74, -1.1, 8.62], [-5.27, -4.81, 8.62], [-7.31, -2.02, 10.28], [-9.78, -3.89, 10.28], [-5.43, -2.11, 10.23], [-7.9, -3.8, 10.23], [-4.94, -1.04, 11.91], [-7.4, -4.88, 11.91], [-7.71, -1.09, 11.91], [-5.24, -4.83, 11.91], [-7.31, -2.01, 13.57], [-9.78, -3.9, 13.57], [-5.43, -2.13, 13.57], [-7.9, -3.78, 13.57], [-4.94, -1.04, 15.23], [-7.4, -4.88, 15.23], [-7.71, -1.09, 15.23], [-5.24, -4.83, 15.23], [-7.31, -2.01, 16.89], [-9.78, -3.9, 16.89], [-5.43, -2.13, 16.89], [-7.9, -3.78, 16.89], [-4.94, -1.04, 18.55], [-7.4, -4.88, 18.55], [-7.71, -1.09, 18.55], [-5.24, -4.83, 18.55], [-7.31, -2.01, 20.21], [-9.78, -3.9, 20.21], [-5.43, -2.13, 20.21], [-7.9, -3.78, 20.21], [-4.9, -1.12, 21.92], [-7.46, -4.83, 21.94], [-7.71, -1.18, 21.91], [-5.29, -4.79, 21.86], [-7.23, -2.08, 23.6], [-9.82, -3.98, 23.7], [-5.35, -2.15, 23.67], [-7.9, -3.89, 23.79], [-5.11, -0.69, 25.26], [-7.31, -5.26, 25.3], [-7.47, -0.97, 25.11], [-5.2, -5.25, 25.01], [-2.3, -2.23, 7.23], [-4.77, -3.69, 7.23], [-10.42, -2.08, 6.92], [-3.02, -3.83, 6.92], [-9.88, -1.0, 8.54], [-2.48, -4.91, 8.54], [-2.8, -1.1, 8.62], [-10.2, -4.81, 8.62], [-2.38, -2.02, 10.28], [-4.85, -3.89, 10.28], [-10.36, -2.11, 10.23], [-2.96, -3.8, 10.23], [-9.87, -1.04, 11.91], [-2.47, -4.88, 11.91], [-2.77, -1.09, 11.91], [-10.18, -4.83, 11.91], [-2.38, -2.01, 13.57], [-4.84, -3.9, 13.57], [-10.36, -2.13, 13.57], [-2.96, -3.78, 13.57], [-9.87, -1.04, 15.23], [-2.47, -4.88, 15.23], [-2.77, -1.09, 15.23], [-10.18, -4.83, 15.23], [-2.38, -2.01, 16.89], [-4.84, -3.9, 16.89], [-10.36, -2.13, 16.89], [-2.96, -3.78, 16.89], [-9.87, -1.04, 18.55], [-2.47, -4.88, 18.55], [-2.77, -1.09, 18.55], [-10.18, -4.83, 18.55], [-2.38, -2.01, 20.21], [-4.84, -3.9, 20.21], [-10.36, -2.13, 20.21], [-2.96, -3.78, 20.21], [-9.9, -1.11, 21.95], [-2.46, -4.83, 21.92], [-2.74, -1.15, 21.93], [-10.15, -4.8, 21.92], [-2.39, -1.98, 23.69], [-4.9, -3.97, 23.56], [-10.37, -2.2, 23.69], [-3.0, -3.79, 23.66], [-9.53, -1.17, 25.25], [-2.86, -4.94, 25.29], [-2.77, -0.88, 25.3], [-10.44, -4.92, 25.31], [-7.23, -8.14, 7.23], [-9.7, -9.6, 7.23], [-5.48, -8.0, 6.92], [-7.95, -9.75, 6.92], [-4.95, -6.92, 8.54], [-7.41, -10.83, 8.54], [-7.74, -7.02, 8.62], [-5.27, -10.73, 8.62], [-7.31, -7.94, 10.28], [-9.78, -9.81, 10.28], [-5.43, -8.03, 10.23], [-7.9, -9.72, 10.23], [-4.94, -6.95, 11.91], [-7.4, -10.79, 11.91], [-7.71, -7.0, 11.91], [-5.24, -10.75, 11.91], [-7.31, -7.93, 13.57], [-9.78, -9.82, 13.57], [-5.43, -8.05, 13.57], [-7.9, -9.7, 13.57], [-4.94, -6.95, 15.23], [-7.4, -10.79, 15.23], [-7.71, -7.0, 15.23], [-5.24, -10.75, 15.23], [-7.31, -7.93, 16.89], [-9.78, -9.82, 16.89], [-5.43, -8.05, 16.89], [-7.9, -9.7, 16.89], [-4.94, -6.95, 18.55], [-7.4, -10.79, 18.55], [-7.71, -7.0, 18.55], [-5.24, -10.75, 18.55], [-7.31, -7.93, 20.21], [-9.78, -9.82, 20.21], [-5.43, -8.05, 20.21], [-7.9, -9.7, 20.21], [-5.03, -6.91, 21.88], [-7.46, -10.85, 21.84], [-7.68, -6.98, 21.88], [-5.31, -10.84, 21.71], [-7.44, -7.99, 23.55], [-9.8, -9.82, 23.46], [-5.53, -8.17, 23.51], [-7.91, -9.79, 23.55], [-4.84, -7.31, 25.17], [-6.94, -10.74, 25.09], [-8.04, -7.22, 25.22], [-4.96, -11.06, 24.72], [-12.17, -8.14, 7.23], [-4.77, -9.6, 7.23], [-10.42, -8.0, 6.92], [-12.88, -9.75, 6.92], [-9.88, -6.92, 8.54], [-12.35, -10.83, 8.54], [-12.67, -7.02, 8.62], [-10.2, -10.73, 8.62], [-12.25, -7.94, 10.28], [-4.85, -9.81, 10.28], [-10.36, -8.03, 10.23], [-12.83, -9.72, 10.23], [-9.87, -6.95, 11.91], [-12.34, -10.79, 11.91], [-12.64, -7.0, 11.91], [-10.18, -10.75, 11.91], [-12.24, -7.93, 13.57], [-4.84, -9.82, 13.57], [-10.36, -8.05, 13.57], [-12.83, -9.7, 13.57], [-9.87, -6.95, 15.23], [-12.34, -10.79, 15.23], [-12.64, -7.0, 15.23], [-10.18, -10.75, 15.23], [-12.24, -7.93, 16.89], [-4.84, -9.82, 16.89], [-10.36, -8.05, 16.89], [-12.83, -9.7, 16.89], [-9.87, -6.95, 18.55], [-12.34, -10.79, 18.55], [-12.64, -7.0, 18.55], [-10.18, -10.75, 18.55], [-12.24, -7.93, 20.21], [-4.84, -9.82, 20.21], [-10.36, -8.05, 20.21], [-12.83, -9.7, 20.21], [-9.83, -6.91, 21.83], [-12.26, -10.89, 21.76], [-12.71, -6.92, 21.76], [-10.11, -10.81, 21.81], [-12.27, -7.92, 23.31], [-4.82, -9.9, 23.25], [-10.39, -8.02, 23.42], [-12.85, -9.66, 23.27], [-10.4, -7.0, 25.19], [-12.5, -10.75, 24.93], [-12.66, -7.02, 24.94], [-10.46, -10.64, 24.96], [-3.1, -5.67, 43.48], [-7.93, -0.97, 43.45], [-2.26, -2.98, 43.18], [-1.25, -0.2, 43.13], [-2.09, -2.89, 40.39], [-5.24, -2.11, 40.24], [-1.09, -0.11, 40.26], [-8.36, -1.3, 40.06], [-9.28, -4.04, 37.34], [-2.56, -3.24, 37.14], [-8.31, -1.26, 37.13], [-5.71, -2.43, 36.93], [-8.26, -1.19, 34.22], [-1.54, -0.38, 34.01], [-5.65, -2.35, 34.01], [-3.04, -3.52, 33.8], [-3.92, -6.28, 31.16], [-8.8, -1.53, 30.95], [-3.02, -3.52, 30.94], [-2.09, -0.78, 30.66], [-3.08, -3.72, 27.83], [-4.38, -6.54, 28.16], [-10.14, -4.51, 27.68], [-9.48, -1.71, 27.77], [-4.75, -1.73, 43.48], [-4.64, -8.86, 43.45], [-8.84, -10.87, 43.18], [-7.83, -8.08, 43.13], [-8.67, -10.78, 40.39], [-11.82, -10.0, 40.24], [-7.67, -8.0, 40.26], [-5.07, -9.19, 40.06], [-1.06, -0.1, 37.34], [-9.14, -11.13, 37.14], [-5.02, -9.15, 37.13], [-12.28, -10.32, 36.93], [-4.97, -9.07, 34.22], [-8.12, -8.27, 34.01], [-12.23, -10.24, 34.01], [-9.62, -11.41, 33.8], [-5.63, -2.32, 31.1], [-5.48, -9.47, 30.86], [-9.57, -11.36, 30.87], [-8.55, -8.6, 30.57], [-9.68, -11.51, 27.98], [-6.31, -2.56, 27.77], [-2.35, -1.01, 27.68], [-5.8, -9.33, 27.2], [-11.32, -9.61, 43.48], [-6.29, -4.92, 43.45], [-10.48, -6.92, 43.18], [-9.47, -4.14, 43.13], [-10.32, -6.84, 40.39], [-3.6, -6.06, 40.24], [-9.31, -4.06, 40.26], [-6.72, -5.25, 40.06], [-7.64, -7.98, 37.34], [-10.78, -7.18, 37.14], [-6.67, -5.21, 37.13], [-4.06, -6.38, 36.93], [-6.62, -5.13, 34.22], [-9.76, -4.33, 34.01], [-4.01, -6.3, 34.01], [-11.27, -7.47, 33.8], [-12.18, -10.14, 31.1], [-7.12, -5.45, 31.04], [-11.1, -7.41, 30.89], [-10.29, -4.65, 30.71], [-10.98, -7.34, 27.86], [-12.64, -10.39, 28.02], [-8.28, -8.2, 27.47], [-7.47, -5.47, 27.89]], "relaxed_positions_A": [[-7.23, -2.23, 7.23], [-9.7, -3.69, 7.23], [-5.48, -2.08, 6.92], [-7.95, -3.83, 6.92], [-4.95, -1.0, 8.54], [-7.41, -4.91, 8.54], [-7.74, -1.1, 8.62], [-5.27, -4.81, 8.62], [-7.31, -2.02, 10.28], [-9.78, -3.89, 10.28], [-5.43, -2.11, 10.23], [-7.9, -3.8, 10.23], [-4.94, -1.04, 11.91], [-7.4, -4.88, 11.91], [-7.71, -1.09, 11.91], [-5.24, -4.83, 11.91], [-7.31, -2.01, 13.57], [-9.78, -3.9, 13.57], [-5.43, -2.13, 13.57], [-7.9, -3.78, 13.57], [-4.94, -1.04, 15.23], [-7.4, -4.88, 15.23], [-7.71, -1.09, 15.23], [-5.24, -4.83, 15.23], [-7.31, -2.01, 16.89], [-9.78, -3.9, 16.89], [-5.43, -2.13, 16.89], [-7.9, -3.78, 16.89], [-4.94, -1.04, 18.55], [-7.4, -4.88, 18.55], [-7.71, -1.09, 18.55], [-5.24, -4.83, 18.55], [-7.31, -2.01, 20.21], [-9.78, -3.9, 20.21], [-5.43, -2.13, 20.21], [-7.9, -3.78, 20.21], [-4.91, -1.12, 21.93], [-7.46, -4.82, 21.94], [-7.71, -1.18, 21.91], [-5.3, -4.79, 21.86], [-7.23, -2.08, 23.59], [-9.83, -3.98, 23.7], [-5.36, -2.15, 23.67], [-7.9, -3.89, 23.79], [-5.12, -0.68, 25.25], [-7.31, -5.28, 25.29], [-7.48, -0.94, 25.09], [-5.21, -5.27, 24.99], [-2.3, -2.23, 7.23], [-4.77, -3.69, 7.23], [-10.42, -2.08, 6.92], [-3.02, -3.83, 6.92], [-9.88, -1.0, 8.54], [-2.48, -4.91, 8.54], [-2.8, -1.1, 8.62], [-10.2, -4.81, 8.62], [-2.38, -2.02, 10.28], [-4.85, -3.89, 10.28], [-10.36, -2.11, 10.23], [-2.96, -3.8, 10.23], [-9.87, -1.04, 11.91], [-2.47, -4.88, 11.91], [-2.77, -1.09, 11.91], [-10.18, -4.83, 11.91], [-2.38, -2.01, 13.57], [-4.84, -3.9, 13.57], [-10.36, -2.13, 13.57], [-2.96, -3.78, 13.57], [-9.87, -1.04, 15.23], [-2.47, -4.88, 15.23], [-2.77, -1.09, 15.23], [-10.18, -4.83, 15.23], [-2.38, -2.01, 16.89], [-4.84, -3.9, 16.89], [-10.36, -2.13, 16.89], [-2.96, -3.78, 16.89], [-9.87, -1.04, 18.55], [-2.47, -4.88, 18.55], [-2.77, -1.09, 18.55], [-10.18, -4.83, 18.55], [-2.38, -2.01, 20.21], [-4.84, -3.9, 20.21], [-10.36, -2.13, 20.21], [-2.96, -3.78, 20.21], [-9.91, -1.11, 21.96], [-2.47, -4.83, 21.92], [-2.76, -1.15, 21.93], [-10.16, -4.8, 21.93], [-2.39, -1.98, 23.69], [-4.9, -3.97, 23.56], [-10.37, -2.2, 23.68], [-3.01, -3.79, 23.66], [-9.54, -1.15, 25.24], [-2.85, -4.94, 25.29], [-2.77, -0.87, 25.3], [-10.45, -4.93, 25.32], [-7.23, -8.14, 7.23], [-9.7, -9.6, 7.23], [-5.48, -8.0, 6.92], [-7.95, -9.75, 6.92], [-4.95, -6.92, 8.54], [-7.41, -10.83, 8.54], [-7.74, -7.02, 8.62], [-5.27, -10.73, 8.62], [-7.31, -7.94, 10.28], [-9.78, -9.81, 10.28], [-5.43, -8.03, 10.23], [-7.9, -9.72, 10.23], [-4.94, -6.95, 11.91], [-7.4, -10.79, 11.91], [-7.71, -7.0, 11.91], [-5.24, -10.75, 11.91], [-7.31, -7.93, 13.57], [-9.78, -9.82, 13.57], [-5.43, -8.05, 13.57], [-7.9, -9.7, 13.57], [-4.94, -6.95, 15.23], [-7.4, -10.79, 15.23], [-7.71, -7.0, 15.23], [-5.24, -10.75, 15.23], [-7.31, -7.93, 16.89], [-9.78, -9.82, 16.89], [-5.43, -8.05, 16.89], [-7.9, -9.7, 16.89], [-4.94, -6.95, 18.55], [-7.4, -10.79, 18.55], [-7.71, -7.0, 18.55], [-5.24, -10.75, 18.55], [-7.31, -7.93, 20.21], [-9.78, -9.82, 20.21], [-5.43, -8.05, 20.21], [-7.9, -9.7, 20.21], [-5.03, -6.92, 21.89], [-7.45, -10.86, 21.84], [-7.69, -6.97, 21.88], [-5.31, -10.84, 21.71], [-7.43, -7.98, 23.54], [-9.8, -9.81, 23.44], [-5.52, -8.16, 23.51], [-7.9, -9.78, 23.54], [-4.85, -7.31, 25.17], [-6.96, -10.73, 25.09], [-8.02, -7.23, 25.23], [-5.0, -11.07, 24.71], [-12.17, -8.14, 7.23], [-4.77, -9.6, 7.23], [-10.42, -8.0, 6.92], [-12.88, -9.75, 6.92], [-9.88, -6.92, 8.54], [-12.35, -10.83, 8.54], [-12.67, -7.02, 8.62], [-10.2, -10.73, 8.62], [-12.25, -7.94, 10.28], [-4.85, -9.81, 10.28], [-10.36, -8.03, 10.23], [-12.83, -9.72, 10.23], [-9.87, -6.95, 11.91], [-12.34, -10.79, 11.91], [-12.64, -7.0, 11.91], [-10.18, -10.75, 11.91], [-12.24, -7.93, 13.57], [-4.84, -9.82, 13.57], [-10.36, -8.05, 13.57], [-12.83, -9.7, 13.57], [-9.87, -6.95, 15.23], [-12.34, -10.79, 15.23], [-12.64, -7.0, 15.23], [-10.18, -10.75, 15.23], [-12.24, -7.93, 16.89], [-4.84, -9.82, 16.89], [-10.36, -8.05, 16.89], [-12.83, -9.7, 16.89], [-9.87, -6.95, 18.55], [-12.34, -10.79, 18.55], [-12.64, -7.0, 18.55], [-10.18, -10.75, 18.55], [-12.24, -7.93, 20.21], [-4.84, -9.82, 20.21], [-10.36, -8.05, 20.21], [-12.83, -9.7, 20.21], [-9.84, -6.91, 21.83], [-12.28, -10.89, 21.78], [-12.72, -6.92, 21.76], [-10.14, -10.81, 21.8], [-12.27, -7.92, 23.3], [-4.83, -9.9, 23.25], [-10.39, -8.02, 23.42], [-12.86, -9.66, 23.28], [-10.42, -7.01, 25.2], [-12.51, -10.71, 24.96], [-12.66, -7.02, 24.94], [-10.47, -10.64, 24.93], [-3.09, -5.67, 43.5], [-7.92, -0.97, 43.46], [-2.25, -2.98, 43.2], [-1.24, -0.2, 43.14], [-2.08, -2.89, 40.41], [-5.23, -2.11, 40.25], [-1.08, -0.11, 40.28], [-8.35, -1.31, 40.07], [-9.27, -4.04, 37.36], [-2.55, -3.24, 37.15], [-8.3, -1.26, 37.15], [-5.7, -2.43, 36.94], [-8.25, -1.19, 34.23], [-1.53, -0.38, 34.03], [-5.64, -2.35, 34.02], [-3.04, -3.52, 33.82], [-3.91, -6.28, 31.17], [-8.8, -1.54, 30.95], [-3.01, -3.51, 30.93], [-2.08, -0.78, 30.67], [-3.08, -3.72, 27.84], [-4.36, -6.56, 28.17], [-10.13, -4.51, 27.69], [-9.48, -1.71, 27.77], [-4.74, -1.73, 43.5], [-4.63, -8.86, 43.46], [-8.83, -10.87, 43.2], [-7.82, -8.08, 43.14], [-8.66, -10.78, 40.41], [-11.81, -10.0, 40.25], [-7.66, -8.0, 40.28], [-5.06, -9.19, 40.07], [-1.05, -0.1, 37.36], [-9.13, -11.13, 37.15], [-5.02, -9.15, 37.15], [-12.28, -10.32, 36.94], [-4.96, -9.07, 34.23], [-8.11, -8.27, 34.03], [-12.22, -10.24, 34.02], [-9.61, -11.41, 33.82], [-5.62, -2.31, 31.11], [-5.48, -9.48, 30.85], [-9.54, -11.35, 30.86], [-8.54, -8.6, 30.59], [-9.67, -11.47, 27.98], [-6.29, -2.56, 27.8], [-2.35, -1.01, 27.65], [-5.78, -9.33, 27.21], [-11.32, -9.61, 43.5], [-6.28, -4.92, 43.46], [-10.47, -6.92, 43.2], [-9.46, -4.14, 43.14], [-10.31, -6.84, 40.41], [-3.59, -6.06, 40.25], [-9.3, -4.06, 40.28], [-6.71, -5.25, 40.07], [-7.63, -7.99, 37.36], [-10.77, -7.18, 37.15], [-6.66, -5.21, 37.15], [-4.05, -6.38, 36.94], [-6.61, -5.13, 34.23], [-9.75, -4.33, 34.03], [-4.0, -6.3, 34.02], [-11.26, -7.47, 33.82], [-12.17, -10.15, 31.13], [-7.12, -5.45, 31.03], [-11.09, -7.41, 30.88], [-10.28, -4.65, 30.71], [-10.98, -7.34, 27.88], [-12.68, -10.47, 28.05], [-8.27, -8.2, 27.46], [-7.46, -5.46, 27.88]], "largest_force_eV_per_A": 0.026}, "notes_on_the_results": {"warnings": ["Alone, the slab of ScAlN₂ has states deep in its gap, as a face that isn't fully reconstructed does. Its bare levels, the dipole and the work may therefore be far from a real surface's, and so may the line-up where the crystals hardly bond."]}, "run_times": ["structure search with the learned potential PET-MAD and D3 (264 atoms): 504 s on 16 vCPUs (Intel Xeon).", "r²SCAN+rVV10 potentials and edges of a bulk crystal in our DFT code, 2 runs (4 to 8 atoms): 4 to 6 s each on 16 vCPUs (AMD EPYC).", "HSE06 band edges of a bulk crystal in our DFT code, 2 runs (4 to 8 atoms): 5 to 11 s each on 16 vCPUs (AMD EPYC).", "r²SCAN+rVV10 relaxation of a slab in our DFT code, 5 runs (72 to 264 atoms): 108 to 1,271 s each on 16 vCPUs (Intel Xeon).", "r²SCAN+rVV10 single point of a slab in our DFT code, 5 runs (72 to 264 atoms): 47 to 299 s each on 16 vCPUs (Intel Xeon)."]}